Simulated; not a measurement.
{"formula": "CrSnSe3", "space_group": "R-3", "property": "Bader charges", "method": {"name": "r²SCAN+rVV10, with Bader's analysis of the density", "program": "our DFT code", "known_error": "In our tests on over 100 crystals, our DFT code's and VASP's mean charges of an element differed by 0.01 e in the median, and by about 0.3 e at most, in perchlorates, where our DFT code's match a calculation with all the electrons."}, "notes": ["A Bader charge is not an oxidation state: in a salt it's usually smaller, and in an alloy it also counts how the atoms share the space.", "Our own script averages the atoms' charges, and gives any maximum of the density on a bond between two like atoms of a non-metal or metalloid to those atoms.", "The values leave out spin–orbit coupling.", "The remaining notes are on the crystal's structure and ground state.", "Without a U, the gap in r²SCAN+rVV10 of a compound with moments on an open d shell can be several times too narrow.", "r²SCAN+rVV10 can choose the wrong magnetic order, or give one to a crystal that really has none."], "caution": "The crystal's structure or ground state is in some doubt; see the notes after the results.", "values": {"mean_charges_e": {"Cr": 1.24, "Sn": 0.93, "Se": -0.72}, "mean_basin_volumes_Å3": {"Cr": 11.3, "Sn": 21.6, "Se": 28.8}}, "structure": {"cell": {"a": 6.547, "c": 19.295}, "sites": [["Cr", "6c", 0, 0, 0.1656], ["Sn", "6c", 0, 0, 0.4301], ["Se", "18f", 0.0039, 0.3922, 0.4165]], "relaxed_in": "r²SCAN+rVV10", "starting_structure": "a guess, made by putting other elements into a structure that a learned potential had relaxed, and scaling its cell"}, "ground_state": {"method": "r²SCAN+rVV10", "program": "our DFT code", "energy_above_hull_meV_per_atom": 108, "magnetic_order": "ferromagnetic"}, "notes_on_the_results": {"notes": ["The remaining notes are on the crystal's structure and ground state.", "The gap depends on the magnetic order: on the k-points of the final runs in r²SCAN+rVV10, an order with opposed spins at +6.7 meV per Cr has a gap about 0.3 eV wider than the given order's."]}, "run_times": {"this_property": ["Our DFT code, r²SCAN+rVV10 single point with Bader charges (10 atoms, 196 k-points, spin-polarised): 33 s on 16 vCPUs (AMD EPYC)."]}}